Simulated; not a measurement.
{"formula": "Nb(PF6)F4", "space_group": "P-1", "property": "band gap", "method": {"name": "HSE06, without phonons or spin–orbit coupling, but for the values that name the coupling", "program": "dft", "known_error": "We have no test on such crystals, and in our tests on other compounds of early transition metals HSE06 was usually wider than the measured gap, mostly an edge of absorption, by 0.4 to 1.0 eV."}, "notes": ["Coordinates of k are in the reciprocal axes of the conventional cell."], "structure": {"cell": {"a": 5.52, "b": 6.625, "c": 9.214, "alpha": 88.96, "beta": 72.94, "gamma": 78.21}, "sites": [["Nb", "2i", 0.1689, 0.3632, 0.2269], ["P", "2i", 0.4627, 0.262, 0.6919], ["F", "2i", 0.0071, 0.2097, 0.1401], ["F", "2i", 0.0943, 0.2792, 0.4233], ["F", "2i", 0.1592, 0.5963, 0.1163], ["F", "2i", 0.2233, 0.4571, 0.6622], ["F", "2i", 0.276, 0.1082, 0.7177], ["F", "2i", 0.3005, 0.8961, 0.2817], ["F", "2i", 0.3547, 0.549, 0.3383], ["F", "2i", 0.3609, 0.3424, 0.8651], ["F", "2i", 0.4393, 0.7795, 0.4849], ["F", "2i", 0.499, 0.2262, 0.1365]], "relaxed_in": "r²SCAN+rVV10", "starting_structure": "a guess, made by putting other elements into another crystal's structure, and relaxing or resizing it with learned potentials"}, "values": {"band_gap_eV": 6.77, "gap_type": "direct", "valence_top_at": "zone-boundary point k = (0, 0, 0.5)", "conduction_bottom_at": "zone-boundary point k = (0, 0, 0.5)", "least_direct_gap_eV": 6.77, "band_gap_with_spin_orbit_eV": 6.77}, "ground_state": {"method": "r²SCAN+rVV10", "program": "dft", "energy_above_hull_meV_per_atom": 36, "band_gap_eV": 5.18, "magnetic_order": "none"}, "notes_on_the_results": {"notes": ["The valence bands are as high at Γ, to within 0.01 eV.", "Spin–orbit coupling doesn't change the gap in r²SCAN on this structure, and so is taken not to change HSE06's."]}, "run_times": {"this_property": ["HSE06 single point with band energies (24 atoms, 18 k-points, bands at 6 k-points): 16 s on 16 vCPUs (AMD EPYC).", "r²SCAN single point (24 atoms, 32 k-points): 14 s on 4 vCPUs (AMD EPYC).", "r²SCAN single point (24 atoms, 140 k-points): 15 s on 16 vCPUs (AMD EPYC).", "r²SCAN single point with band energies, 2 runs (24 atoms, 32 k-points): 9 s (bands at 14 k-points) and 13 s (bands at 128 k-points) on 16 vCPUs.", "r²SCAN+SOC single point with band energies (24 atoms, 32 k-points, with a search for the band edges over many further k-points): 22 s on 16 vCPUs (AMD EPYC).", "Together these used 21 vCPU-minutes.", "Of these, the runs added for a study of the band edges with spin–orbit coupling (methods run: r²SCAN, r²SCAN+SOC) used 17 vCPU-minutes.", "A calculation may also rest on runs that weren't added for it."]}}